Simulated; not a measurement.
{"formula": "FrCs8", "space_group": "I4/mmm", "property": "relaxed structure and formation energy", "method": {"name": "r²SCAN", "program": "dft", "known_error": "On alloys and other crystals with few anions or none in our tests, it missed measured formation enthalpies by 0.05 eV per atom and volumes by 1.5% on average."}, "notes": ["A learned potential took the relaxation's first steps, and DFT finished it. No distortion of lower symmetry was looked for, except any that an order of spins or orbitals brings, so the crystal may be unstable against one.", "The values with spin–orbit coupling rest on a further run, with no atom moved. All the others leave it out.", "The hull is built from a list of measured and predicted phases of these elements, in the same method. Most of those were relaxed by a learned potential and then loosely by DFT, which in a few left the potential's cell as it was.", "The states at the Fermi level are averaged over about 0.1 eV.", "A label such as Cs1 counts that element's sites, in the structure's order.", "Our list of phases has no other structure of this formula, so none was compared.", "Nearly all the compounds of Fr from which the hull is built are copies of like elements' compounds, so a missing competing phase is likelier than usual.", "Francium has no stable isotope, so this crystal is radioactive."], "caution": "Some of these results are doubtful; see the notes after them.", "structure": {"cell": {"a": 18.732, "c": 6.306}, "sites": [["Fr", "2a", 0, 0, 0], ["Cs", "8h", 0.3337, 0.3337, 0], ["Cs", "8i", 0.3335, 0, 0]], "relaxed_in": "r²SCAN", "before_relaxation": {"source": "a guess, made by putting other elements into another crystal's structure, with its cell estimated from like compounds, by learned potentials and a fit to DFT's volumes", "space_group": "I4/mmm", "cell": {"a": 16.745, "c": 8.02}, "sites": [["Fr", "2a", 0, 0, 0], ["Cs", "8h", 0.3342, 0.3342, 0], ["Cs", "8i", 0.3326, 0, 0]]}}, "values": {"formation_energy_eV_per_atom": -0.003, "energy_above_hull_meV_per_atom": 0, "band_gap_eV": 0.0, "states_at_fermi_level_per_eV_per_atom": 1.29, "unenhanced_sommerfeld_coefficient_mJ_per_K2_per_mol_of_atoms": 3.03, "density_g_per_cm3": 1.93, "volume_Å3_per_atom": 122.92, "magnetic_order": "none", "kind_of_order_is_decided_in_this_method": false, "formation_energy_with_spin_orbit_eV_per_atom": -0.003, "band_gap_with_spin_orbit_eV": 0.0, "states_at_fermi_level_with_spin_orbit_per_eV_per_atom": 1.28, "dimensions_of_bonding": 3, "is_polar": false, "nearest_neighbours_Å": {"Cs–Cs": 5.42, "Fr–Cs": 5.42}, "neighbours": {"Fr": "8 Cs at 5.42 Å [cube]", "Cs1": "2 Fr at 5.42 Å and 6 Cs (4 at 5.43 and 2 at 5.44 Å)", "Cs2": "8 Cs (4 at 5.42 and 4 at 5.43 Å)"}, "lowest_mixture_of_other_formulas": [{"formula": "Cs", "share_of_atoms": 0.704}, {"formula": "Fr3Cs5", "space_group": "P4/mmm", "share_of_atoms": 0.296, "formation_energy_eV_per_atom": -0.002, "structure_is_by_analogy": true}], "energy_above_that_mixture_meV_per_atom": -2}, "notes_on_the_results": {"notes": ["The crystal's relaxation moved far from the starting structure.", "The formation energy is relative to bcc Fr (a calculated form, as the solid has never been made) and bcc Cs.", "No moments survive from a start with parallel spins. A rougher run with a net moment of 1 μB held in the primitive cell lay 10.3 meV per atom lower, so a state with moments probably lies lower. In the run that had moments, the largest on an atom was 0.09 μB."]}, "run_times": {"relaxation_and_ground_state": ["The learned potential PET-MAD, first guess at the structure, which DFT may not use (9 atoms): 10 s on 4 vCPUs (Intel Xeon).", "r²SCAN single point, 3 runs (9 atoms): from 10 s (45 k-points, light settings) to 2.7 min (45 k-points, spin-polarised, light settings) on 4 vCPUs (AMD EPYC), summing to 4.0 min.", "r²SCAN relaxation, 3 runs (9 atoms): from 22 s (45 k-points, 2 steps) to 3.5 min (81 k-points, 14 steps) on 16 vCPUs (Intel Xeon), summing to 6.0 min.", "r²SCAN single point with band energies (9 atoms, 81 k-points, bands at 31 k-points): 31 s on 16 vCPUs (Intel Xeon).", "r²SCAN single point with density of states (9 atoms, 24 k-points, 192-point k-mesh for the density of states): 18 s on 16 vCPUs (Intel Xeon).", "r²SCAN+SOC single point with density of states (9 atoms, 24 k-points, 192-point k-mesh for the density of states): 3.1 min on 16 vCPUs (Intel Xeon).", "Together these used 2.9 vCPU-hours."]}}